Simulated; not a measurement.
{"material": "P6₃/mmc AgAlO₂(10-10) on R-3m RbSmS₂(10-14)", "family": "junctions of semiconductors and insulators", "design": {"substrate": "RbSmS2", "film": "AgAlO2", "fit": 1}, "method": "One abrupt interface between two stoichiometric slabs in vacuum, at 0 K, with the film strained to the substrate. Indices are on the axes of each space group's standard setting. Each crystal was relaxed beforehand in r²SCAN+rVV10 in VASP. The learned potential PET-MAD ranked its faces and endings, and with D3 chose the arrangement, and but for magnetic metals and some other magnets set the film's thinning and inner displacements and each slab's far face, which DFT holds as they are. r²SCAN+rVV10 in our DFT code (PAW, 480 eV, dipole correction) relaxed up to 6 Å on each side of the interface, and the same atoms of each slab alone, for up to three pairs of endings. The values are those of the pair with the highest work of separation less the cost of its two cuts, which is the potential's less what the bare slabs gain in DFT. Band edges are those of the unstrained bulk crystals in HSE06, plus any spin–orbit shift from r²SCAN in VASP, lined up by the atoms' potentials in each slab's middle, and followed to the interface along any field there.", "check_against_measurements": {"summary": "The valence offsets were compared with published measurements on 103 pairs, whatever face was measured, and the conduction offsets on 40, many of them derived from measured gaps. They were 0.91 and 0.93 eV off (root mean square). Half of the valence offsets were within 0.38 eV, but 19 missed by over 1 eV, and the worst by 3.9 eV. Sorted afterwards, those with a face that is said to be made neutral by a partly filled plane, or with a warning of a field, did no better than predicting no change, and those with a gap of over 6 eV were about 1.2 eV off. The work and the dipole are unchecked. About a fifth of the library was added after this comparison: most of its magnets, ordered alloys and semimetals, every crystal of over 24 atoms, and those with Pr, Nd or a noble gas.", "properties": {"valence offset": {"bar": "missed, with a mean error in a change of 0.92 eV, against a bar of 0.35 and 1.76 for predicting no change", "least_change_taken_as_resolved": "0.95 eV"}, "conduction offset": {"bar": "missed, with a mean error in a change of 0.70 eV, against a bar of 0.35 and 1.42 for predicting no change", "least_change_taken_as_resolved": "0.95 eV"}}}, "known_limit": "Where our DFT code holds a lanthanide's 4f shell in the core, it uses pslibrary's PAW files with an added f projector. That projector was set by agreement with VASP, so a repeat in VASP isn't wholly independent.", "warnings": ["The 4f electrons of Sm are held in the core, as for a trivalent atom, by pslibrary's PAW files with an added f projector that was set by agreement with VASP.", "Nothing tests how far the two crystals would react in time, or whether this interface could be grown. Other faces, endings or oxygen contents can give very different values."], "substrate": {"formula": "RbSmS2", "space_group": "R-3m", "lattice_lengths_A": [4.138, 4.138, 22.897], "face": "(10-14)", "cells_in_the_ending": 1, "outer_planes_before_relaxing": "RbSmS, S at 0.4 Å", "on_the_relaxed_bare_face": "each element's outermost atom lies at a depth of 0.0 Å for Rb, 0.0 Å for S and 0.4 Å for Sm", "hse06_gap_eV": 3.09, "r2scan_rvv10_gap_without_spin_orbit_coupling_eV": 2.55, "spin_orbit_coupling_included": true, "bare_ionisation_energy_eV": 5.21, "bare_electron_affinity_eV": 2.12}, "film": {"formula": "AgAlO2", "space_group": "P6_3/mmc", "lattice_lengths_A": [2.869, 2.869, 12.224], "face": "(10-10)", "cells_in_the_ending": 1, "outer_planes_before_relaxing": "AgO₂, Al₂ at 0.8 Å, AgO₂ at 1.7 Å, AgO₂ at 2.5 Å", "on_the_relaxed_bare_face": "each element's outermost atom lies at a depth of 0.0 Å for Ag, 0.1 Å for O and 0.9 Å for Al", "note": "The lattice lengths are the unstrained crystal's, and the bare levels the strained film's.", "hse06_gap_eV": 2.88, "r2scan_rvv10_gap_without_spin_orbit_coupling_eV": 1.92, "spin_orbit_coupling_included": true, "bare_ionisation_energy_eV": 6.38, "bare_electron_affinity_eV": 3.51}, "fit": "3 cells of AgAlO₂(10-10) on 3 of RbSmS₂(10-14), with [1-210] along [20-2-1], in 111.8 Å² and 264 atoms; the film is strained by +4.6% and +1.6% in the plane and −1.4% along its normal", "values": {"valence_offset_eV": -0.39, "conduction_offset_eV": -0.6, "work_of_separation_J_per_m2": 0.82, "shortest_distance_across_A": 2.31, "interface_dipole_eV": 0.79, "alignment": "staggered (type II), with the lower conduction edge in AgAlO₂ and the higher valence edge in RbSmS₂"}, "standard_errors": {}, "definitions": {"valence_offset_eV": "The film's valence edge less the substrate's.", "conduction_offset_eV": "The film's conduction edge less the substrate's.", "work_of_separation_J_per_m2": "The energy to part the interface into two relaxed slabs, with the film still strained.", "shortest_distance_across_A": "The shortest distance between an atom of the substrate and one of the film.", "interface_dipole_eV": "How far joining raises the film's levels against the substrate's, from where a common vacuum level puts them."}, "search": ["the learned potential PET-MAD, with D3's dispersion, relaxed 32 placings, and has a work of separation of 0.87 J/m² for this one", "RbSmS₂ ends, before relaxing and in one cell of its face, in RbSmS, S at 0.4 Å", "AgAlO₂ ends, before relaxing and in one cell of its face, in AgO₂, Al₂ at 0.8 Å, AgO₂ at 1.7 Å, AgO₂ at 2.5 Å", "the potential has no spin, and was given Y in place of Sm"], "other_endings": [], "bonding": "shortest distance across 2.31 Å (O–Sm, the film's atom first); contacts within 1.17 times their covalent radii and 0.7 Å of both atoms' shortest: O–Sm 1.8 per nm² at 2.31 Å, Al–S 1.8 per nm² at 2.64 Å, Ag–S 1.8 per nm² at 2.66–2.70 Å, O–Rb 3.6 per nm² at 2.83–2.86 Å, Al–Rb 1.8 per nm² at 3.38 Å, Ag–Rb 1.8 per nm² at 3.75–3.79 Å, Ag–Sm 0.9 per nm² at 3.88 Å", "structure": {"cell_A": [[0.0, 9.005, 0.0], [-12.415, 0.0, 0.0], [0.0, 0.0, 50.4]], "symbols": "S Rb Sm S S Rb Sm S S Rb Sm S S Rb Sm S S Rb Sm S S Rb Sm S S Rb Sm S S Rb Sm S S Rb Sm S S Rb Sm S S Rb Sm S S Rb Sm S S Rb Sm S S Rb Sm S S Rb Sm S S Rb Sm S S Rb Sm S S Rb Sm S Ag O O Al Al Ag O O Ag O O Al Al Ag O O Ag O O Al Al Ag O O Ag O O Al Al Ag O O Ag O O Al Al Ag O O Ag O O Al Al Ag O O Ag O O Al Al Ag O O Ag O O Al Al Ag O O Ag O O Al Al Ag O O Ag O O Al Al Ag O O Ag O O Al Al Ag O O Ag O O Al Al Ag O O Ag O O Al Al Ag O O Ag O O Al Al Ag O O Ag O O Al Al Ag O O Ag O O Al Al Ag O O Ag O O Al Al Ag O O Ag O O Al Al Ag O O Ag O O Al Al Ag O O Ag O O Al Al Ag O O Ag O O Al Al Ag O O Ag O O Al Al Ag O O Ag O O Al Al Ag O O Ag O O Al Al Ag O O", "substrate_atoms": 72, "positions_from_the_learned_potential_A": [[-8.27, 2.27, 7.07], [-6.2, 8.54, 7.05], [-6.21, 3.98, 7.49], [-4.14, 5.89, 7.49], [-6.21, 4.09, 10.12], [-8.28, 1.41, 10.23], [-8.28, 5.98, 10.24], [-6.21, 7.82, 10.45], [-8.28, 5.89, 13.0], [-6.21, 3.3, 13.22], [-6.21, 7.8, 13.22], [-4.14, 0.71, 13.43], [-6.21, 7.79, 16.04], [-8.28, 5.2, 16.25], [-8.28, 0.7, 16.25], [-6.21, 2.61, 16.47], [-8.28, 0.69, 18.97], [-6.21, 7.08, 19.35], [-6.21, 2.53, 19.23], [-4.14, 4.46, 19.43], [-6.14, 2.52, 21.97], [-8.23, 8.89, 22.13], [-8.21, 4.37, 22.18], [-6.1, 6.1, 22.82], [-4.14, 2.27, 7.07], [-2.06, 8.54, 7.05], [-2.07, 3.98, 7.49], [-12.41, 5.89, 7.49], [-2.07, 4.09, 10.12], [-4.14, 1.41, 10.23], [-4.14, 5.98, 10.24], [-2.07, 7.82, 10.45], [-4.14, 5.89, 13.0], [-2.07, 3.3, 13.22], [-2.07, 7.8, 13.22], [-0.0, 0.71, 13.43], [-2.07, 7.79, 16.04], [-4.14, 5.2, 16.25], [-4.14, 0.7, 16.25], [-2.07, 2.61, 16.47], [-4.14, 0.67, 19.01], [-2.06, 7.08, 19.34], [-2.07, 2.53, 19.23], [-0.05, 4.4, 19.4], [-2.14, 2.52, 21.97], [-4.13, 8.94, 22.61], [-4.14, 4.37, 22.09], [-2.18, 6.11, 22.81], [-12.41, 2.27, 7.07], [-10.34, 8.54, 7.05], [-10.35, 3.98, 7.49], [-8.27, 5.89, 7.49], [-10.34, 4.09, 10.12], [-12.41, 1.41, 10.23], [-0.0, 5.98, 10.24], [-10.35, 7.82, 10.45], [-12.41, 5.89, 13.0], [-10.35, 3.3, 13.22], [-10.35, 7.8, 13.22], [-8.28, 0.71, 13.43], [-10.35, 7.79, 16.04], [-12.41, 5.2, 16.25], [-12.41, 0.7, 16.25], [-10.35, 2.61, 16.47], [-12.41, 0.69, 18.97], [-10.34, 7.03, 19.17], [-10.35, 2.58, 19.22], [-8.23, 4.4, 19.4], [-10.35, 2.53, 21.92], [-0.06, 8.89, 22.13], [-0.07, 4.38, 22.18], [-10.35, 6.11, 22.16], [-4.15, 2.91, 43.35], [-6.27, 2.91, 43.2], [-2.03, 2.91, 43.2], [-7.01, 4.41, 42.4], [-1.3, 4.42, 42.4], [-10.36, 5.9, 41.67], [-8.19, 5.91, 41.7], [-0.12, 5.91, 41.7], [-4.15, 4.4, 40.82], [-6.29, 4.41, 40.72], [-2.02, 4.41, 40.72], [-7.29, 2.91, 39.98], [-1.02, 2.91, 39.98], [-10.36, 4.4, 39.19], [-8.24, 4.41, 39.17], [-0.07, 4.41, 39.17], [-4.15, 2.9, 38.37], [-6.31, 2.91, 38.35], [-2.0, 2.91, 38.35], [-7.26, 4.41, 37.54], [-1.05, 4.41, 37.54], [-10.36, 5.9, 36.71], [-8.22, 5.91, 36.72], [-0.09, 5.92, 36.72], [-4.15, 4.4, 35.92], [-6.3, 4.41, 35.91], [-2.01, 4.41, 35.91], [-7.26, 2.91, 35.09], [-1.05, 2.91, 35.09], [-10.36, 4.4, 34.26], [-8.22, 4.41, 34.27], [-0.09, 4.42, 34.27], [-4.15, 2.9, 33.47], [-6.3, 2.91, 33.46], [-2.01, 2.91, 33.46], [-7.26, 4.41, 32.64], [-1.05, 4.41, 32.64], [-10.36, 5.9, 31.81], [-8.22, 5.91, 31.82], [-0.09, 5.92, 31.82], [-4.15, 4.4, 31.02], [-6.3, 4.41, 31.01], [-2.01, 4.41, 31.01], [-7.26, 2.91, 30.19], [-1.05, 2.91, 30.19], [-10.36, 4.41, 29.36], [-8.21, 4.42, 29.35], [-0.1, 4.42, 29.35], [-4.15, 2.92, 28.55], [-6.28, 2.91, 28.54], [-2.02, 2.92, 28.54], [-7.24, 4.42, 27.72], [-1.06, 4.42, 27.71], [-10.36, 5.91, 26.91], [-8.19, 5.89, 26.88], [-0.11, 5.9, 26.88], [-4.15, 4.4, 26.01], [-6.29, 4.38, 26.0], [-2.0, 4.38, 25.99], [-7.4, 2.86, 25.34], [-0.89, 2.86, 25.34], [-10.35, 4.42, 24.48], [-8.16, 4.33, 24.42], [-0.13, 4.33, 24.42], [-4.15, 5.91, 43.35], [-6.27, 5.91, 43.2], [-2.03, 5.91, 43.2], [-7.01, 7.41, 42.4], [-1.3, 7.42, 42.4], [-10.36, 8.91, 41.67], [-8.19, 8.91, 41.7], [-0.12, 8.91, 41.7], [-4.15, 7.41, 40.82], [-6.29, 7.41, 40.72], [-2.02, 7.41, 40.72], [-7.29, 5.91, 39.98], [-1.02, 5.91, 39.98], [-10.36, 7.41, 39.19], [-8.24, 7.41, 39.17], [-0.07, 7.41, 39.17], [-4.15, 5.9, 38.37], [-6.31, 5.91, 38.35], [-2.0, 5.91, 38.35], [-7.26, 7.41, 37.54], [-1.05, 7.41, 37.54], [-10.36, 8.91, 36.71], [-8.22, 8.91, 36.72], [-0.09, 8.92, 36.72], [-4.15, 7.4, 35.92], [-6.3, 7.41, 35.91], [-2.01, 7.41, 35.91], [-7.26, 5.91, 35.09], [-1.05, 5.91, 35.09], [-10.36, 7.4, 34.26], [-8.22, 7.41, 34.27], [-0.09, 7.42, 34.27], [-4.15, 5.9, 33.47], [-6.3, 5.91, 33.46], [-2.01, 5.91, 33.46], [-7.26, 7.41, 32.64], [-1.05, 7.41, 32.64], [-10.36, 8.91, 31.81], [-8.22, 8.91, 31.82], [-0.09, 8.92, 31.82], [-4.15, 7.4, 31.02], [-6.3, 7.41, 31.01], [-2.01, 7.41, 31.01], [-7.26, 5.91, 30.19], [-1.05, 5.91, 30.19], [-10.36, 7.4, 29.36], [-8.21, 7.4, 29.36], [-0.1, 7.4, 29.36], [-4.15, 5.9, 28.54], [-6.29, 5.9, 28.53], [-2.02, 5.91, 28.53], [-7.23, 7.39, 27.75], [-1.08, 7.4, 27.74], [-10.36, 8.92, 26.93], [-8.22, 8.93, 27.05], [-0.08, 8.93, 27.05], [-4.15, 7.42, 26.04], [-6.28, 7.45, 26.05], [-2.02, 7.45, 26.05], [-7.31, 5.96, 25.19], [-0.99, 5.96, 25.19], [-10.35, 7.43, 24.48], [-8.22, 7.49, 24.57], [-0.08, 7.49, 24.57], [-4.15, 8.91, 43.35], [-6.27, 8.91, 43.2], [-2.03, 8.92, 43.2], [-7.01, 1.41, 42.4], [-1.3, 1.41, 42.4], [-10.36, 2.9, 41.67], [-8.19, 2.91, 41.7], [-0.12, 2.91, 41.7], [-4.15, 1.4, 40.82], [-6.29, 1.41, 40.72], [-2.02, 1.41, 40.72], [-7.29, 8.91, 39.98], [-1.02, 8.91, 39.98], [-10.36, 1.4, 39.19], [-8.24, 1.41, 39.17], [-0.07, 1.41, 39.17], [-4.15, 8.91, 38.37], [-6.31, 8.91, 38.35], [-2.0, 8.91, 38.35], [-7.26, 1.41, 37.54], [-1.05, 1.41, 37.54], [-10.36, 2.9, 36.71], [-8.22, 2.91, 36.72], [-0.09, 2.91, 36.72], [-4.15, 1.4, 35.92], [-6.3, 1.41, 35.91], [-2.01, 1.41, 35.91], [-7.26, 8.91, 35.09], [-1.05, 8.91, 35.09], [-10.36, 1.4, 34.26], [-8.22, 1.41, 34.27], [-0.09, 1.41, 34.27], [-4.15, 8.9, 33.47], [-6.3, 8.91, 33.46], [-2.01, 8.91, 33.46], [-7.26, 1.41, 32.64], [-1.05, 1.41, 32.64], [-10.36, 2.9, 31.81], [-8.22, 2.91, 31.82], [-0.09, 2.91, 31.82], [-4.15, 1.4, 31.02], [-6.3, 1.41, 31.01], [-2.01, 1.41, 31.01], [-7.26, 8.91, 30.19], [-1.05, 8.91, 30.19], [-10.36, 1.4, 29.37], [-8.2, 1.42, 29.38], [-0.1, 1.42, 29.38], [-4.15, 8.9, 28.57], [-6.28, 8.91, 28.57], [-2.03, 8.91, 28.56], [-7.22, 1.41, 27.78], [-1.08, 1.41, 27.78], [-10.36, 2.9, 26.93], [-8.22, 2.91, 26.97], [-0.08, 2.91, 26.97], [-4.15, 1.4, 26.1], [-6.29, 1.4, 26.06], [-2.01, 1.4, 26.06], [-7.47, 8.92, 25.42], [-0.83, 8.92, 25.41], [-10.35, 1.43, 24.43], [-8.17, 1.38, 24.54], [-0.12, 1.38, 24.54]], "relaxed_positions_A": [[-8.27, 2.27, 7.07], [-6.2, 8.54, 7.05], [-6.21, 3.98, 7.49], [-4.14, 5.89, 7.49], [-6.21, 4.09, 10.12], [-8.28, 1.41, 10.23], [-8.28, 5.98, 10.24], [-6.21, 7.82, 10.45], [-8.28, 5.89, 13.0], [-6.21, 3.3, 13.22], [-6.21, 7.8, 13.22], [-4.14, 0.71, 13.43], [-6.21, 7.79, 16.04], [-8.28, 5.2, 16.25], [-8.28, 0.7, 16.25], [-6.21, 2.61, 16.47], [-8.29, 0.66, 19.05], [-6.22, 7.1, 19.38], [-6.21, 2.53, 19.29], [-4.14, 4.51, 19.52], [-6.15, 2.51, 22.11], [-8.24, 8.92, 22.23], [-8.22, 4.44, 22.25], [-6.11, 6.2, 22.96], [-4.14, 2.27, 7.07], [-2.06, 8.54, 7.05], [-2.07, 3.98, 7.49], [-12.41, 5.89, 7.49], [-2.07, 4.09, 10.12], [-4.14, 1.41, 10.23], [-4.14, 5.98, 10.24], [-2.07, 7.82, 10.45], [-4.14, 5.89, 13.0], [-2.07, 3.3, 13.22], [-2.07, 7.8, 13.22], [0.0, 0.71, 13.43], [-2.07, 7.79, 16.04], [-4.14, 5.2, 16.25], [-4.14, 0.7, 16.25], [-2.07, 2.61, 16.47], [-4.14, 0.63, 19.09], [-2.06, 7.1, 19.38], [-2.07, 2.53, 19.29], [-0.06, 4.47, 19.42], [-2.13, 2.51, 22.11], [-4.14, 8.96, 22.7], [-4.14, 4.41, 22.21], [-2.18, 6.2, 22.96], [-12.41, 2.27, 7.07], [-10.34, 8.54, 7.05], [-10.35, 3.98, 7.49], [-8.27, 5.89, 7.49], [-10.34, 4.09, 10.12], [-12.41, 1.41, 10.23], [-0.0, 5.98, 10.24], [-10.35, 7.82, 10.45], [-12.41, 5.89, 13.0], [-10.35, 3.3, 13.22], [-10.35, 7.8, 13.22], [-8.28, 0.71, 13.43], [-10.35, 7.79, 16.04], [-12.41, 5.2, 16.25], [-12.41, 0.7, 16.25], [-10.35, 2.61, 16.47], [-12.41, 0.67, 19.05], [-10.35, 7.05, 19.18], [-10.35, 2.59, 19.26], [-8.22, 4.47, 19.42], [-10.35, 2.55, 22.03], [-0.05, 8.92, 22.23], [-0.07, 4.44, 22.25], [-10.35, 6.23, 22.22], [-4.15, 2.95, 43.45], [-6.27, 2.95, 43.3], [-2.03, 2.96, 43.3], [-7.0, 4.45, 42.5], [-1.29, 4.46, 42.5], [-10.35, 5.95, 41.77], [-8.18, 5.95, 41.8], [-0.11, 5.95, 41.8], [-4.15, 4.45, 40.92], [-6.28, 4.45, 40.82], [-2.01, 4.45, 40.82], [-7.28, 2.95, 40.08], [-1.02, 2.95, 40.08], [-10.35, 4.45, 39.28], [-8.23, 4.45, 39.27], [-0.07, 4.45, 39.27], [-4.15, 2.95, 38.47], [-6.31, 2.95, 38.45], [-1.99, 2.95, 38.45], [-7.25, 4.45, 37.64], [-1.04, 4.45, 37.64], [-10.36, 5.95, 36.81], [-8.21, 5.95, 36.82], [-0.09, 5.96, 36.82], [-4.15, 4.44, 36.02], [-6.29, 4.45, 36.01], [-2.0, 4.45, 36.01], [-7.25, 2.95, 35.19], [-1.04, 2.95, 35.19], [-10.36, 4.45, 34.36], [-8.21, 4.45, 34.37], [-0.09, 4.46, 34.37], [-4.15, 2.94, 33.57], [-6.29, 2.95, 33.56], [-2.0, 2.95, 33.56], [-7.25, 4.45, 32.74], [-1.04, 4.45, 32.74], [-10.36, 5.95, 31.91], [-8.21, 5.95, 31.92], [-0.09, 5.96, 31.92], [-4.15, 4.44, 31.12], [-6.29, 4.45, 31.11], [-2.0, 4.45, 31.11], [-7.25, 2.95, 30.29], [-1.04, 2.95, 30.29], [-10.36, 4.46, 29.45], [-8.2, 4.46, 29.46], [-0.09, 4.46, 29.46], [-4.15, 2.96, 28.64], [-6.28, 2.96, 28.65], [-2.02, 2.96, 28.65], [-7.23, 4.46, 27.82], [-1.06, 4.47, 27.82], [-10.35, 5.97, 27.01], [-8.18, 5.94, 27.0], [-0.11, 5.94, 27.0], [-4.15, 4.43, 26.09], [-6.28, 4.42, 26.1], [-2.02, 4.42, 26.1], [-7.4, 2.91, 25.45], [-0.89, 2.91, 25.45], [-10.35, 4.47, 24.59], [-8.17, 4.38, 24.57], [-0.12, 4.38, 24.57], [-4.15, 5.95, 43.45], [-6.27, 5.95, 43.3], [-2.03, 5.96, 43.3], [-7.0, 7.45, 42.5], [-1.29, 7.46, 42.5], [-10.35, 8.95, 41.77], [-8.18, 8.95, 41.8], [-0.11, 8.95, 41.8], [-4.15, 7.45, 40.92], [-6.28, 7.45, 40.82], [-2.01, 7.46, 40.82], [-7.28, 5.95, 40.08], [-1.02, 5.95, 40.08], [-10.35, 7.45, 39.28], [-8.23, 7.45, 39.27], [-0.07, 7.45, 39.27], [-4.15, 5.95, 38.47], [-6.31, 5.95, 38.45], [-1.99, 5.95, 38.45], [-7.25, 7.45, 37.64], [-1.04, 7.46, 37.64], [-10.36, 8.95, 36.81], [-8.21, 8.95, 36.82], [-0.09, 8.96, 36.82], [-4.15, 7.45, 36.02], [-6.29, 7.46, 36.01], [-2.0, 7.46, 36.01], [-7.25, 5.95, 35.19], [-1.04, 5.95, 35.19], [-10.36, 7.45, 34.36], [-8.21, 7.45, 34.37], [-0.09, 7.46, 34.37], [-4.15, 5.94, 33.57], [-6.29, 5.95, 33.56], [-2.0, 5.95, 33.56], [-7.25, 7.45, 32.74], [-1.04, 7.46, 32.74], [-10.36, 8.95, 31.91], [-8.21, 8.95, 31.92], [-0.09, 8.96, 31.92], [-4.15, 7.45, 31.12], [-6.29, 7.46, 31.11], [-2.0, 7.46, 31.11], [-7.25, 5.95, 30.29], [-1.04, 5.95, 30.29], [-10.36, 7.45, 29.45], [-8.2, 7.44, 29.47], [-0.1, 7.44, 29.47], [-4.15, 5.94, 28.62], [-6.28, 5.95, 28.64], [-2.02, 5.95, 28.64], [-7.22, 7.44, 27.85], [-1.07, 7.44, 27.85], [-10.35, 8.96, 27.0], [-8.22, 8.97, 27.15], [-0.08, 8.97, 27.15], [-4.15, 7.46, 26.14], [-6.28, 7.49, 26.16], [-2.02, 7.49, 26.16], [-7.31, 6.01, 25.31], [-0.98, 6.01, 25.31], [-10.35, 7.47, 24.57], [-8.23, 7.53, 24.7], [-0.06, 7.54, 24.7], [-4.15, 8.95, 43.45], [-6.27, 8.95, 43.3], [-2.03, 8.96, 43.3], [-7.0, 1.45, 42.5], [-1.29, 1.46, 42.5], [-10.35, 2.95, 41.77], [-8.18, 2.95, 41.8], [-0.11, 2.95, 41.8], [-4.15, 1.44, 40.92], [-6.28, 1.45, 40.82], [-2.01, 1.45, 40.82], [-7.28, 8.95, 40.08], [-1.02, 8.96, 40.08], [-10.35, 1.44, 39.28], [-8.23, 1.45, 39.27], [-0.07, 1.45, 39.27], [-4.15, 8.95, 38.47], [-6.31, 8.95, 38.45], [-1.99, 8.96, 38.45], [-7.25, 1.45, 37.64], [-1.04, 1.45, 37.64], [-10.36, 2.94, 36.81], [-8.21, 2.95, 36.82], [-0.09, 2.96, 36.82], [-4.15, 1.44, 36.02], [-6.29, 1.45, 36.01], [-2.0, 1.45, 36.01], [-7.25, 8.95, 35.19], [-1.04, 8.96, 35.19], [-10.36, 1.44, 34.36], [-8.21, 1.45, 34.37], [-0.09, 1.46, 34.37], [-4.15, 8.95, 33.57], [-6.29, 8.96, 33.56], [-2.0, 8.96, 33.56], [-7.25, 1.45, 32.74], [-1.04, 1.45, 32.74], [-10.36, 2.94, 31.91], [-8.21, 2.95, 31.92], [-0.09, 2.96, 31.92], [-4.15, 1.44, 31.12], [-6.29, 1.45, 31.11], [-2.0, 1.45, 31.11], [-7.25, 8.95, 30.29], [-1.04, 8.96, 30.29], [-10.36, 1.45, 29.46], [-8.2, 1.46, 29.49], [-0.1, 1.46, 29.49], [-4.15, 8.94, 28.66], [-6.27, 8.95, 28.67], [-2.03, 8.95, 28.67], [-7.22, 1.45, 27.88], [-1.08, 1.46, 27.88], [-10.35, 2.94, 27.02], [-8.21, 2.95, 27.08], [-0.08, 2.95, 27.08], [-4.15, 1.45, 26.18], [-6.28, 1.45, 26.17], [-2.01, 1.45, 26.17], [-7.47, 8.97, 25.52], [-0.83, 8.97, 25.52], [-10.35, 1.49, 24.51], [-8.17, 1.42, 24.66], [-0.12, 1.43, 24.66]], "largest_force_eV_per_A": 0.068}, "run_times": ["structure search with the learned potential PET-MAD and D3 (264 atoms): 522 s on 16 vCPUs (Intel Xeon).", "r²SCAN+rVV10 potentials and edges of a bulk crystal in our DFT code, 2 runs (4 to 8 atoms): 3 to 11 s each on 16 vCPUs (AMD EPYC).", "HSE06 band edges of a bulk crystal in our DFT code (4 atoms): 29 s on 16 vCPUs (AMD EPYC).", "HSE06 band edges of a bulk crystal in our DFT code (8 atoms): 8 s on 16 vCPUs (AMD EPYC).", "r²SCAN+rVV10 relaxation of a slab in our DFT code, 3 runs (72 to 264 atoms): 108 to 1,972 s each on 16 vCPUs (Intel Xeon).", "r²SCAN+rVV10 single point of a slab in our DFT code, 3 runs (72 to 264 atoms): 76 to 529 s each on 16 vCPUs (Intel Xeon)."]}